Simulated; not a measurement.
{"formula": "Ba3LaIrO6", "space_group": "R-3c", "property": "effective masses", "method": {"name": "r²SCAN without spin–orbit coupling or phonons, as the bare bands' conductivity masses, averaged over each edge's carriers at 300 K", "program": "The DFT code and BoltzTraP2 26.3.1"}, "notes": ["A carrier's mass is the harmonic mean over directions.", "The distance to the next band is the least at one k-point, among the states within 0.1 eV of the edge.", "Spin–orbit coupling on its heavy atoms can change the masses markedly.", "Coordinates of k are in the reciprocal axes of the conventional cell.", "The remaining notes are on the crystal's structure and ground state.", "In our tests on compounds of Rh, Ir, Pd, Pt or Au with oxygen or a halogen, the gap in r²SCAN was typically 30 to 50% narrower than HSE06's, which may itself be too wide.", "With spin–orbit coupling a gap in r²SCAN is usually too narrow, so it needn't be nearer the real one than the gap without."], "caution": "Some of these results are doubtful; see the notes after them.", "values": {"electron_mass_mₑ": 1.0, "electron_masses_by_direction_mₑ": {"in the ab plane": 3.5, "along c": 0.43}, "electron_density_of_states_mass_mₑ": 2.0, "effective_density_of_conduction_states_at_300_K_per_cm3": 7e+19, "conduction_bottom_at": "Γ", "distance_to_the_next_conduction_band_eV": 0.47, "hole_mass_mₑ": 4.0, "hole_masses_by_direction_mₑ": {"in the ab plane": 4.4, "along c": 3.4}, "hole_density_of_states_mass_mₑ": 7.0, "effective_density_of_valence_states_at_300_K_per_cm3": 4.6e+20, "valence_top_at": "zone-boundary point k = (0.5, 0.5, 0)", "distance_to_the_next_valence_band_eV": 0.0}, "structure": {"cell": {"a": 10.361, "c": 11.956}, "sites": [["Ba", "18e", 0.3687, 0, 0.25], ["La", "6a", 0, 0, 0.25], ["Ir", "6b", 0, 0, 0], ["O", "36f", 0.0203, 0.174, 0.3932]], "relaxed_in": "r²SCAN", "starting_structure": "a guess, made by putting other elements into another crystal's structure, and relaxing or resizing it with learned potentials"}, "ground_state": {"method": "r²SCAN", "program": "dft", "energy_above_hull_meV_per_atom": 0, "magnetic_order": "none"}, "notes_on_the_results": {"on_the_method": {"known_error": "We have no test on bands as narrow as its holes', whose masses depend strongly on the functional, and whose real carriers often hop as small polarons."}}, "run_times": {"this_property": ["r²SCAN single point with band energies, 5 runs (22 atoms, 32 k-points): from 9 s (bands at 26 k-points) to 62 s (bands at 320 k-points) on 16 vCPUs, summing to 3.7 min.", "BoltzTraP2, band interpolation and Boltzmann transport (22 atoms, 7 bands, 396 irreducible k-points): 3 s on 4 vCPUs (AMD EPYC).", "Together these used 60 vCPU-minutes."]}}